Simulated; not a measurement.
{"material": "P-31m Ta₂N(11-2-1) on P-3m1 AgScSe₂(10-12)", "family": "metals on semiconductors and insulators", "design": {"substrate": "AgScSe2", "film": "Ta2N", "fit": 1}, "method": "One abrupt interface between two stoichiometric slabs in vacuum, at 0 K, with the film strained to the substrate. Indices are on the axes of each space group's standard setting. Each crystal was relaxed beforehand in r²SCAN+rVV10 in VASP. The learned potential PET-MAD ranked its faces and endings, and with D3 chose the arrangement, and but for magnetic metals and some other magnets set the film's thinning and inner displacements and each slab's far face, which DFT holds as they are. r²SCAN+rVV10 in our DFT code (PAW, 480 eV, dipole correction) relaxed up to 6 Å on each side of the interface, and the same atoms of each slab alone, for up to three pairs of endings. The values are those of the pair with the highest work of separation less the cost of its two cuts, which is the potential's less what the bare slabs gain in DFT. Band edges are those of the unstrained bulk crystals in HSE06, plus any spin–orbit shift from r²SCAN in VASP, lined up by the atoms' potentials in each slab's middle, and followed to the interface along any field there.", "check_against_measurements": {"summary": "The barriers were compared with published measurements on 249 pairs, whatever face was measured and with a pair's two barriers related by its measured gap, and were 0.45 eV off for electrons and 0.53 for holes (root mean square), with the largest misses on wide gaps. Their differences between two substrates under one metal beat predicting none, though for electrons only narrowly without the gaps of over 5 eV, but those between two metals on one substrate didn't: they were 0.44 eV off against 0.38, though 70% of those measured at 0.2 eV or more had the right sign. The works were compared with those of 62 pairs, mostly from liquid drops on ceramics or glass and then raised by 28% (the median by which the solid metals' calculated surface energies exceed their liquids' measured surface tensions), and were 0.76 J/m² too high on average, most of all on nitrides, SiC and diamond, and their differences were worse than predicting none (1.04 against 0.54 J/m²). The dipole is unchecked. Where two metals' barriers were calculated to differ by 0.65 eV or more, the measured difference was typically a third of that, so a ranking of metals is the calculation's, and may not hold in real contacts. The 25 electron barriers that were calculated at 0.6 eV or less, with 1.5 eV or more for holes, were 0.5 eV too low on average. About a fifth of the library was added after this comparison: most of its magnets, ordered alloys and semimetals, every crystal of over 24 atoms, and those with Pr, Nd or a noble gas. Eleven electron barriers with those metals, seven of them Cr's, were then 0.77 eV off, or 0.43 without Cr on BN, which was 2.2 eV too low. Three more were stopped unfinished.", "properties": {"electron barrier": {"bar": "missed, with an error in a change of substrate of 0.63 eV, against a bar of 0.40 and 1.31 for predicting no change", "least_change_taken_as_resolved": "0.65 eV"}, "hole barrier": {"bar": "missed, with an error in a change of substrate of 0.80 eV, against a bar of 0.40 and 1.71 for predicting no change", "least_change_taken_as_resolved": "0.8 eV"}}, "failed": {"a barrier's change between two metals on one substrate": "an error of 0.44 eV, against a bar of 0.40 and 0.38 for predicting no change", "work of separation": "an error in a change of 1.04 J/m², against a bar of 0.45 and 0.54 for predicting no change"}}, "known_limit": "Against measurements of liquid metals on crystals with a gap, this method's works of separation did worse than predicting no change. They are those of ideal, clean faces, and can be many times the measured ones, above all on diamond, SiC and nitrides.", "warnings": ["Nothing tests how far the two crystals would react in time, or whether this interface could be grown. Other faces, endings or oxygen contents can give very different values."], "caution": "Some of these results are doubtful; see the notes after them.", "substrate": {"formula": "AgScSe2", "space_group": "P-3m1", "lattice_lengths_A": [3.885, 3.885, 6.591], "face": "(10-12)", "cells_in_the_ending": 1, "outer_planes_before_relaxing": "Se, AgSc at 0.3 Å, Se at 0.6 Å, Se at 2.4 Å", "on_the_relaxed_bare_face": "each element's outermost atom lies at a depth of 0.0 Å for Se, 0.4 Å for Sc and 0.8 Å for Ag", "hse06_gap_eV": 1.35, "r2scan_rvv10_gap_without_spin_orbit_coupling_eV": 0.91, "spin_orbit_coupling_included": true, "bare_ionisation_energy_eV": 5.36, "bare_electron_affinity_eV": 4.01}, "film": {"formula": "Ta2N", "space_group": "P-31m", "lattice_lengths_A": [5.279, 5.279, 4.923], "face": "(11-2-1)", "cells_in_the_ending": 1, "outer_planes_before_relaxing": "Ta₃N₂, Ta₃ at 0.4 Å, N at 1.3 Å, Ta₃N₂ at 2.4 Å", "on_the_relaxed_bare_face": "each element's outermost atom lies at a depth of 0.0 Å for N and 0.2 Å for Ta", "note": "The lattice lengths are the unstrained crystal's, and the bare levels the strained film's.", "bare_work_function_eV": 4.37}, "fit": "2 cells of Ta₂N(11-2-1) on 3 of AgScSe₂(10-12), with [1-100] along [10-1-1], in 109.8 Å² and 210 atoms; the film is strained by +4.3% and +3.0% in the plane and −2.3% along its normal", "values": {"electron_barrier_eV": 0.27, "hole_barrier_eV": 1.08, "work_of_separation_J_per_m2": 1.9, "shortest_distance_across_A": 2.23, "interface_dipole_eV": 0.09}, "standard_errors": {"electron_barrier_eV": 0.2, "hole_barrier_eV": 0.2, "interface_dipole_eV": 0.2}, "definitions": {"electron_barrier_eV": "The substrate's conduction edge less the Fermi level.", "hole_barrier_eV": "The Fermi level less the substrate's valence edge.", "work_of_separation_J_per_m2": "The energy to part the interface into two relaxed slabs, with the film still strained.", "shortest_distance_across_A": "The shortest distance between an atom of the substrate and one of the film.", "interface_dipole_eV": "How far joining raises the film's levels against the substrate's, from where a common vacuum level puts them.", "standard_errors": "Rough allowances for tied endings, a field in a slab, charge in r²SCAN's bands or a semimetal's gap on the k-mesh. They aren't statistical, and leave out the method's own error."}, "search": ["the learned potential PET-MAD, with D3's dispersion, relaxed 32 placings of 2 pairs of endings, and has a work of separation of 2.22 J/m² for this one", "AgScSe₂ ends, before relaxing and in one cell of its face, in Se, AgSc at 0.3 Å, Se at 0.6 Å, Se at 2.4 Å", "Ta₂N ends, before relaxing and in one cell of its face, in Ta₃N₂, Ta₃ at 0.4 Å, N at 1.3 Å, Ta₃N₂ at 2.4 Å"], "other_endings": ["in the same DFT with Ta₂N ending in N, Ta₃N₂ at 1.1 Å, Ta₃ at 1.3 Å, N at 2.3 Å, which ranks 0.21 J/m² behind: electron barrier 0.33 eV, hole barrier 1.02 eV, dipole −0.12 eV and work of separation 1.71 J/m², with a bare work function of 4.22 eV for Ta₂N and N–Sc nearest across (its joined cell's furthest atom, of Ag, moved 2.32 Å; less sure, for charge in r²SCAN's own bands and a rearranged joined cell)"], "bonding": "shortest distance across 2.23 Å (N–Sc, the film's atom first); contacts within 1.17 times their covalent radii and 0.7 Å of both atoms' shortest: N–Sc 0.9 per nm² at 2.23 Å, Ta–Se 10.0 per nm² at 2.56–3.32 Å, Ta–Ag 9.1 per nm² at 2.74–3.12 Å, Ta–Sc 2.7 per nm² at 2.89–3.37 Å", "structure": {"cell_A": [[0.0, 9.419, 0.0], [-11.655, 0.0, 0.0], [0.0, 0.0, 48.0]], "symbols": "Se Ag Sc Se Se Ag Sc Se Se Ag Sc Se Se Ag Sc Se Se Ag Sc Se Se Ag Sc Se Se Ag Sc Se Se Ag Sc Se Se Ag Sc Se Se Ag Sc Se Se Ag Sc Se Se Ag Sc Se Se Ag Sc Se Se Ag Sc Se Se Ag Sc Se Se Ag Sc Se Se Ag Sc Se Se Ag Sc Se Se Ag Sc Se Se Ag Sc Se Se Ag Sc Se Se Ag Sc Se Se Ag Sc Se Se Ag Sc Se Se Ag Sc Se Se Ag Sc Se Se Ag Sc Se Se Ag Sc Se Se Ag Sc Se Se Ag Sc Se N Ta Ta Ta N N Ta Ta Ta N Ta Ta Ta N N Ta Ta Ta N Ta Ta Ta N N Ta Ta Ta N Ta Ta Ta N N Ta Ta Ta N Ta Ta Ta N N Ta Ta Ta N Ta Ta Ta N N Ta Ta Ta N Ta Ta Ta N N Ta Ta Ta N Ta Ta Ta N N Ta Ta Ta N Ta Ta Ta N N Ta Ta Ta N Ta Ta Ta N N Ta Ta Ta", "substrate_atoms": 120, "positions_from_the_learned_potential_A": [[-5.83, 3.78, 7.04], [-5.83, 6.94, 7.72], [-7.77, 1.99, 7.5], [-5.83, 0.11, 7.39], [-7.77, 6.16, 9.42], [-7.78, 9.02, 9.54], [-5.83, 4.29, 9.65], [-7.77, 2.42, 10.06], [-5.83, 8.6, 11.74], [-5.83, 2.01, 12.05], [-7.77, 6.72, 12.05], [-5.83, 4.85, 12.37], [-3.89, 1.58, 14.09], [-7.77, 4.42, 14.41], [-5.83, 9.13, 14.41], [-7.77, 7.25, 14.72], [-5.83, 3.99, 16.45], [-5.83, 6.82, 16.76], [-7.77, 2.11, 16.76], [-5.83, 0.23, 17.08], [-3.89, 6.39, 18.8], [-7.77, 9.22, 19.12], [-5.83, 4.51, 19.12], [-7.77, 2.64, 19.43], [-5.83, 8.8, 21.16], [-5.83, 2.21, 21.47], [-7.77, 6.92, 21.47], [-5.83, 5.04, 21.78], [-3.89, 1.78, 23.51], [-7.77, 4.61, 23.83], [-5.83, 9.32, 23.83], [-7.76, 7.47, 24.12], [-5.81, 4.23, 25.84], [-6.06, 7.16, 26.26], [-7.76, 2.28, 26.12], [-5.81, 0.49, 26.62], [-3.96, 6.56, 28.98], [-9.34, 9.15, 28.94], [-6.05, 4.83, 28.35], [-7.79, 2.97, 29.01], [-1.94, 3.78, 7.04], [-1.95, 6.94, 7.72], [-3.89, 1.99, 7.5], [-1.94, 0.11, 7.39], [-3.89, 6.16, 9.42], [-3.89, 9.02, 9.54], [-1.94, 4.29, 9.65], [-3.88, 2.42, 10.06], [-1.94, 8.6, 11.74], [-1.94, 2.01, 12.05], [-3.89, 6.72, 12.05], [-1.94, 4.85, 12.37], [-0.0, 1.58, 14.09], [-3.89, 4.42, 14.41], [-1.94, 9.13, 14.41], [-3.89, 7.25, 14.72], [-1.94, 3.99, 16.45], [-1.94, 6.82, 16.76], [-3.89, 2.11, 16.76], [-1.94, 0.23, 17.08], [-0.0, 6.39, 18.8], [-3.89, 9.22, 19.12], [-1.94, 4.51, 19.12], [-3.89, 2.64, 19.43], [-1.94, 8.8, 21.16], [-1.94, 2.21, 21.47], [-3.89, 6.92, 21.47], [-1.94, 5.04, 21.78], [-0.0, 1.78, 23.51], [-3.89, 4.61, 23.83], [-1.94, 9.32, 23.83], [-3.92, 7.45, 24.2], [-2.01, 4.21, 26.02], [-1.97, 6.97, 26.09], [-3.89, 2.29, 26.1], [-1.97, 0.43, 26.59], [-11.54, 6.57, 28.05], [-3.83, 0.15, 28.7], [-1.63, 4.74, 28.78], [-3.95, 3.17, 29.09], [-9.71, 3.78, 7.04], [-9.72, 6.94, 7.72], [-0.0, 1.99, 7.5], [-9.71, 0.11, 7.39], [-0.0, 6.16, 9.42], [-0.01, 9.02, 9.54], [-9.71, 4.29, 9.65], [-11.65, 2.42, 10.06], [-9.71, 8.6, 11.74], [-9.71, 2.01, 12.05], [-11.66, 6.72, 12.05], [-9.71, 4.85, 12.37], [-7.77, 1.58, 14.09], [-11.66, 4.42, 14.41], [-9.71, 9.13, 14.41], [-11.66, 7.25, 14.72], [-9.71, 3.99, 16.45], [-9.71, 6.82, 16.76], [-11.66, 2.11, 16.76], [-9.71, 0.23, 17.08], [-7.77, 6.39, 18.8], [-11.66, 9.22, 19.12], [-9.71, 4.51, 19.12], [-11.66, 2.64, 19.43], [-9.71, 8.8, 21.16], [-9.71, 2.21, 21.47], [-11.66, 6.92, 21.47], [-9.71, 5.04, 21.78], [-7.77, 1.78, 23.51], [-11.66, 4.61, 23.83], [-9.71, 9.32, 23.83], [-0.0, 7.46, 24.15], [-9.67, 4.16, 25.73], [-9.59, 7.0, 26.07], [-0.03, 2.31, 26.08], [-9.7, 0.49, 26.45], [-7.9, 6.72, 28.4], [-1.16, 8.49, 29.2], [-9.73, 4.71, 28.28], [-11.47, 2.76, 28.58], [-3.81, 8.03, 40.96], [-1.95, 8.03, 40.23], [-7.67, 0.35, 40.02], [-7.67, 6.3, 40.03], [-0.28, 6.49, 40.26], [-0.28, 0.16, 40.26], [-10.48, 8.03, 39.79], [-10.37, 1.73, 39.95], [-10.37, 4.91, 39.95], [-8.38, 8.03, 39.04], [-6.35, 8.03, 38.09], [-0.47, 0.16, 37.98], [-0.47, 6.48, 37.98], [-10.58, 1.76, 37.86], [-10.58, 4.88, 37.86], [-3.15, 8.03, 37.64], [-9.06, 6.49, 37.67], [-9.06, 0.15, 37.67], [-1.21, 8.03, 36.69], [-10.9, 8.02, 35.76], [-10.89, 4.87, 35.74], [-10.89, 1.76, 35.74], [-9.34, 6.44, 35.52], [-9.34, 0.2, 35.55], [-7.77, 8.02, 35.39], [-7.77, 1.76, 35.38], [-7.78, 4.88, 35.37], [-5.8, 8.03, 34.47], [-3.83, 8.04, 33.51], [-9.57, 0.09, 33.44], [-9.62, 6.44, 33.37], [-8.05, 1.74, 33.26], [-8.06, 4.87, 33.2], [-0.62, 8.05, 33.09], [-6.51, 6.47, 33.19], [-6.51, 0.16, 33.15], [-10.29, 8.02, 32.03], [-8.17, 7.96, 31.22], [-8.14, 4.93, 31.07], [-8.22, 1.58, 31.19], [-6.55, 6.49, 31.06], [-6.62, 0.13, 30.93], [-5.1, 8.07, 30.93], [-11.13, 6.53, 30.77], [-11.01, 0.42, 31.05], [-9.64, 3.32, 40.96], [-7.78, 3.32, 40.23], [-1.85, 5.06, 40.02], [-1.84, 1.59, 40.03], [-6.11, 1.78, 40.26], [-6.11, 4.86, 40.26], [-4.65, 3.32, 39.79], [-4.55, 6.44, 39.95], [-4.55, 0.2, 39.95], [-2.55, 3.32, 39.04], [-0.52, 3.32, 38.09], [-6.29, 4.87, 37.98], [-6.3, 1.77, 37.98], [-4.75, 6.47, 37.86], [-4.75, 0.17, 37.86], [-8.98, 3.32, 37.64], [-3.23, 1.78, 37.67], [-3.23, 4.86, 37.67], [-7.04, 3.32, 36.69], [-5.07, 3.31, 35.76], [-5.06, 0.16, 35.74], [-5.06, 6.47, 35.74], [-3.5, 1.74, 35.57], [-3.49, 4.92, 35.57], [-1.92, 3.34, 35.41], [-1.91, 6.46, 35.4], [-1.93, 0.19, 35.42], [-11.59, 3.35, 34.47], [-9.62, 3.29, 33.43], [-3.81, 4.89, 33.49], [-3.82, 1.79, 33.49], [-2.24, 6.5, 33.32], [-2.25, 0.19, 33.34], [-6.48, 3.32, 33.04], [-0.7, 1.8, 33.24], [-0.67, 4.92, 33.12], [-4.49, 3.32, 32.14], [-2.44, 3.31, 31.4], [-2.45, 0.3, 31.3], [-2.45, 6.48, 31.27], [-0.94, 1.81, 31.11], [-0.99, 4.95, 30.9], [-11.07, 3.46, 31.01], [-5.12, 1.64, 30.91], [-5.02, 5.02, 30.98]], "relaxed_positions_A": [[-5.83, 3.78, 7.04], [-5.83, 6.94, 7.72], [-7.77, 1.99, 7.5], [-5.83, 0.11, 7.39], [-7.77, 6.16, 9.42], [-7.78, 9.02, 9.54], [-5.83, 4.29, 9.65], [-7.77, 2.42, 10.06], [-5.83, 8.6, 11.74], [-5.83, 2.01, 12.05], [-7.77, 6.72, 12.05], [-5.83, 4.85, 12.37], [-3.89, 1.58, 14.09], [-7.77, 4.42, 14.41], [-5.83, 9.13, 14.41], [-7.77, 7.25, 14.72], [-5.83, 3.99, 16.45], [-5.83, 6.82, 16.76], [-7.77, 2.11, 16.76], [-5.83, 0.23, 17.08], [-3.89, 6.39, 18.8], [-7.77, 9.22, 19.12], [-5.83, 4.51, 19.12], [-7.77, 2.64, 19.43], [-5.83, 8.8, 21.16], [-5.83, 2.21, 21.47], [-7.77, 6.92, 21.47], [-5.83, 5.04, 21.78], [-3.89, 1.78, 23.51], [-7.77, 4.61, 23.83], [-5.83, 9.32, 23.83], [-7.75, 7.46, 24.09], [-5.81, 4.17, 25.79], [-5.93, 7.12, 26.21], [-7.77, 2.26, 26.16], [-5.81, 0.46, 26.57], [-4.01, 6.52, 28.98], [-9.34, 9.14, 28.95], [-6.02, 4.78, 28.3], [-7.78, 2.96, 28.96], [-1.94, 3.78, 7.04], [-1.95, 6.94, 7.72], [-3.89, 1.99, 7.5], [-1.94, 0.11, 7.39], [-3.89, 6.16, 9.42], [-3.89, 9.02, 9.54], [-1.94, 4.29, 9.65], [-3.88, 2.42, 10.06], [-1.94, 8.6, 11.74], [-1.94, 2.01, 12.05], [-3.89, 6.72, 12.05], [-1.94, 4.85, 12.37], [0.0, 1.58, 14.09], [-3.89, 4.42, 14.41], [-1.94, 9.13, 14.41], [-3.89, 7.25, 14.72], [-1.94, 3.99, 16.45], [-1.94, 6.82, 16.76], [-3.89, 2.11, 16.76], [-1.94, 0.23, 17.08], [0.0, 6.39, 18.8], [-3.89, 9.22, 19.12], [-1.94, 4.51, 19.12], [-3.89, 2.64, 19.43], [-1.94, 8.8, 21.16], [-1.94, 2.21, 21.47], [-3.89, 6.92, 21.47], [-1.94, 5.04, 21.78], [0.0, 1.78, 23.51], [-3.89, 4.61, 23.83], [-1.94, 9.32, 23.83], [-3.9, 7.44, 24.18], [-2.0, 4.22, 25.98], [-1.97, 7.0, 26.18], [-3.89, 2.28, 26.14], [-1.98, 0.42, 26.58], [-11.52, 6.54, 28.04], [-3.83, 0.06, 28.74], [-1.65, 4.7, 28.8], [-3.92, 3.05, 29.05], [-9.71, 3.78, 7.04], [-9.72, 6.94, 7.72], [-0.0, 1.99, 7.5], [-9.71, 0.11, 7.39], [-0.0, 6.16, 9.42], [-0.01, 9.02, 9.54], [-9.71, 4.29, 9.65], [-11.65, 2.42, 10.06], [-9.71, 8.6, 11.74], [-9.71, 2.01, 12.05], [-11.66, 6.72, 12.05], [-9.71, 4.85, 12.37], [-7.77, 1.58, 14.09], [-11.66, 4.42, 14.41], [-9.71, 9.13, 14.41], [-11.66, 7.25, 14.72], [-9.71, 3.99, 16.45], [-9.71, 6.82, 16.76], [-11.66, 2.11, 16.76], [-9.71, 0.23, 17.08], [-7.77, 6.39, 18.8], [-11.66, 9.22, 19.12], [-9.71, 4.51, 19.12], [-11.66, 2.64, 19.43], [-9.71, 8.8, 21.16], [-9.71, 2.21, 21.47], [-11.66, 6.92, 21.47], [-9.71, 5.04, 21.78], [-7.77, 1.78, 23.51], [-11.66, 4.61, 23.83], [-9.71, 9.32, 23.83], [-0.0, 7.45, 24.14], [-9.68, 4.16, 25.71], [-9.54, 7.07, 26.12], [-0.03, 2.33, 26.09], [-9.72, 0.47, 26.44], [-7.77, 6.75, 28.19], [-1.14, 8.44, 29.26], [-9.67, 4.76, 28.3], [-11.41, 2.77, 28.58], [-3.87, 8.06, 40.99], [-2.01, 8.07, 40.25], [-7.73, 0.38, 40.04], [-7.73, 6.33, 40.05], [-0.34, 6.52, 40.28], [-0.34, 0.19, 40.28], [-10.54, 8.07, 39.81], [-10.43, 1.76, 39.98], [-10.43, 4.95, 39.98], [-8.44, 8.07, 39.06], [-6.41, 8.06, 38.11], [-0.52, 0.19, 38.01], [-0.53, 6.51, 38.01], [-10.63, 1.8, 37.88], [-10.63, 4.92, 37.88], [-3.21, 8.07, 37.66], [-9.11, 6.52, 37.7], [-9.12, 0.19, 37.7], [-1.27, 8.07, 36.72], [-10.95, 8.06, 35.78], [-10.95, 4.91, 35.76], [-10.94, 1.79, 35.76], [-9.39, 6.47, 35.54], [-9.38, 0.22, 35.57], [-7.83, 8.05, 35.42], [-7.79, 1.77, 35.41], [-7.81, 4.91, 35.39], [-5.83, 8.06, 34.47], [-3.84, 8.07, 33.52], [-9.63, 0.17, 33.46], [-9.65, 6.46, 33.41], [-8.07, 1.78, 33.27], [-8.08, 4.87, 33.24], [-0.64, 8.07, 33.12], [-6.52, 6.48, 33.21], [-6.55, 0.17, 33.18], [-10.3, 8.06, 32.04], [-8.18, 7.99, 31.24], [-8.19, 4.98, 31.17], [-8.28, 1.6, 31.21], [-6.66, 6.52, 31.04], [-6.67, 0.17, 30.91], [-5.15, 8.06, 30.97], [-11.09, 6.55, 30.78], [-11.0, 0.46, 31.05], [-9.69, 3.36, 40.99], [-7.83, 3.36, 40.25], [-1.9, 5.09, 40.04], [-1.9, 1.62, 40.05], [-6.16, 1.81, 40.28], [-6.16, 4.9, 40.28], [-4.71, 3.36, 39.81], [-4.6, 6.47, 39.98], [-4.6, 0.24, 39.98], [-2.61, 3.36, 39.06], [-0.58, 3.35, 38.11], [-6.35, 4.9, 38.01], [-6.35, 1.8, 38.01], [-4.81, 6.51, 37.88], [-4.81, 0.21, 37.88], [-9.04, 3.36, 37.66], [-3.29, 1.81, 37.7], [-3.29, 4.9, 37.7], [-7.1, 3.36, 36.72], [-5.13, 3.35, 35.78], [-5.12, 0.2, 35.76], [-5.12, 6.5, 35.76], [-3.55, 1.77, 35.59], [-3.54, 4.94, 35.58], [-1.97, 3.38, 35.42], [-1.97, 6.5, 35.41], [-1.96, 0.22, 35.43], [-11.63, 3.38, 34.48], [-9.65, 3.33, 33.47], [-3.84, 4.96, 33.49], [-3.84, 1.79, 33.52], [-2.24, 6.53, 33.3], [-2.25, 0.21, 33.33], [-6.47, 3.32, 33.1], [-0.7, 1.84, 33.23], [-0.67, 4.97, 33.13], [-4.49, 3.34, 32.13], [-2.45, 3.32, 31.43], [-2.45, 0.31, 31.3], [-2.5, 6.47, 31.25], [-0.96, 1.81, 31.08], [-0.99, 4.97, 30.91], [-11.08, 3.49, 31.01], [-5.12, 1.61, 30.99], [-5.08, 5.04, 31.02]], "largest_force_eV_per_A": 0.028}, "notes_on_the_results": {"warnings": ["The Fermi level has reached r²SCAN's own conduction band, whose carriers hold it back, so the barriers are less sure. The edges are read just behind the relaxed atoms.", "The joined cell has rearranged, moving an atom of Ag in AgScSe₂ by 1.7 Å, and another search could end elsewhere."]}, "run_times": ["structure search with the learned potential PET-MAD and D3 (210 atoms): 293 s on 16 vCPUs (Intel Xeon).", "r²SCAN+rVV10 potentials and edges of a bulk crystal in our DFT code (4 atoms): 3 s on 16 vCPUs (AMD EPYC).", "HSE06 band edges of a bulk crystal in our DFT code (4 atoms): 14 s on 16 vCPUs (AMD EPYC).", "r²SCAN+rVV10 relaxation of a slab in our DFT code, 5 runs (90 to 210 atoms): 69 to 1,929 s each on 16 vCPUs (AMD EPYC, Intel Xeon).", "r²SCAN+rVV10 single point of a slab in our DFT code, 2 runs (210 atoms): 425 to 696 s each on 60 vCPUs (Intel Xeon).", "r²SCAN+rVV10 single point of a slab in our DFT code, 3 runs (90 to 120 atoms): 98 to 322 s each on 16 vCPUs (Intel Xeon)."]}